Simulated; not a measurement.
{"material": "Fm-3m Mg₂Si(111) on Fm-3m CaF₂(111)", "family": "junctions of semiconductors and insulators", "design": {"substrate": "CaF2", "film": "Mg2Si", "fit": 1}, "method": "One abrupt interface between two stoichiometric slabs in vacuum, at 0 K, with the film strained to the substrate. Indices are on the axes of each space group's standard setting. Each crystal was relaxed beforehand in r²SCAN+rVV10 in VASP. The learned potential PET-MAD ranked its faces and endings, and with D3 chose the arrangement, and but for magnetic metals and some other magnets set the film's thinning and inner displacements and each slab's far face, which DFT holds as they are. r²SCAN+rVV10 in our DFT code (PAW, 480 eV, dipole correction) relaxed up to 6 Å on each side of the interface, and the same atoms of each slab alone, for up to three pairs of endings. The values are those of the pair with the highest work of separation less the cost of its two cuts, which is the potential's less what the bare slabs gain in DFT. Band edges are those of the unstrained bulk crystals in HSE06, plus any spin–orbit shift from r²SCAN in VASP, lined up by the atoms' potentials in each slab's middle, and followed to the interface along any field there.", "check_against_measurements": {"summary": "The valence offsets were compared with published measurements on 103 pairs, whatever face was measured, and the conduction offsets on 40, many of them derived from measured gaps. They were 0.91 and 0.93 eV off (root mean square). Half of the valence offsets were within 0.38 eV, but 19 missed by over 1 eV, and the worst by 3.9 eV. Sorted afterwards, those with a face that is said to be made neutral by a partly filled plane, or with a warning of a field, did no better than predicting no change, and those with a gap of over 6 eV were about 1.2 eV off. The work and the dipole are unchecked. About a fifth of the library was added after this comparison: most of its magnets, ordered alloys and semimetals, every crystal of over 24 atoms, and those with Pr, Nd or a noble gas.", "properties": {"valence offset": {"bar": "missed, with a mean error in a change of 0.92 eV, against a bar of 0.35 and 1.76 for predicting no change", "least_change_taken_as_resolved": "0.95 eV"}, "conduction offset": {"bar": "missed, with a mean error in a change of 0.70 eV, against a bar of 0.35 and 1.42 for predicting no change", "least_change_taken_as_resolved": "0.95 eV"}}}, "known_limit": "Our DFT code often warns that a k-mesh, which is shifted off Γ, lacks the crystal's symmetry. For 107 bulk crystals with that warning, the HSE06 gaps were within 0.1 eV of VASP's. Its effect on the slabs is untested.", "warnings": ["Nothing tests how far the two crystals would react in time, or whether this interface could be grown. Other faces, endings or oxygen contents can give very different values."], "substrate": {"formula": "CaF2", "space_group": "Fm-3m", "lattice_lengths_A": [5.427, 5.427, 5.427], "face": "(111)", "cells_in_the_ending": 1, "outer_planes_before_relaxing": "F, Ca at 0.8 Å, F at 1.6 Å", "on_the_relaxed_bare_face": "each element's outermost atom lies at a depth of 0.0 Å for F and 0.8 Å for Ca", "hse06_gap_eV": 9.49, "r2scan_rvv10_gap_without_spin_orbit_coupling_eV": 7.94, "spin_orbit_coupling_included": false, "bare_ionisation_energy_eV": 9.65, "bare_electron_affinity_eV": 0.16}, "film": {"formula": "Mg2Si", "space_group": "Fm-3m", "lattice_lengths_A": [6.322, 6.322, 6.322], "face": "(111)", "cells_in_the_ending": 1, "outer_planes_before_relaxing": "Mg, Si at 0.9 Å, Mg at 1.8 Å", "on_the_relaxed_bare_face": "each element's outermost atom lies at a depth of 0.0 Å for Mg and 0.7 Å for Si", "note": "The lattice lengths are the unstrained crystal's, and the bare levels the strained film's.", "hse06_gap_eV": 0.54, "r2scan_rvv10_gap_without_spin_orbit_coupling_eV": 0.4, "spin_orbit_coupling_included": false, "bare_ionisation_energy_eV": 3.34, "bare_electron_affinity_eV": 2.8}, "fit": "3 cells of Mg₂Si(111) on 4 of CaF₂(111), with [11-2] along [10-1], in 51.0 Å² and 135 atoms; the film is strained by −0.9% and −0.9% in the plane and +0.5% along its normal", "values": {"valence_offset_eV": 7.47, "conduction_offset_eV": -1.49, "work_of_separation_J_per_m2": 0.46, "shortest_distance_across_A": 2.05, "interface_dipole_eV": 1.15, "alignment": "straddling (type I), with the lower conduction edge in Mg₂Si and the higher valence edge in Mg₂Si"}, "standard_errors": {}, "definitions": {"valence_offset_eV": "The film's valence edge less the substrate's.", "conduction_offset_eV": "The film's conduction edge less the substrate's.", "work_of_separation_J_per_m2": "The energy to part the interface into two relaxed slabs, with the film still strained.", "shortest_distance_across_A": "The shortest distance between an atom of the substrate and one of the film.", "interface_dipole_eV": "How far joining raises the film's levels against the substrate's, from where a common vacuum level puts them."}, "search": ["the learned potential PET-MAD, with D3's dispersion, relaxed 32 placings, and has a work of separation of 0.96 J/m² for this one", "CaF₂ ends, before relaxing and in one cell of its face, in F, Ca at 0.8 Å, F at 1.6 Å", "Mg₂Si ends, before relaxing and in one cell of its face, in Mg, Si at 0.9 Å, Mg at 1.8 Å"], "other_endings": [], "bonding": "shortest distance across 2.05 Å (Mg–F, the film's atom first); contacts within 1.17 times their covalent radii and 0.7 Å of both atoms' shortest: Mg–F 5.9 per nm² at 2.05–2.09 Å", "structure": {"cell_A": [[7.675, 0.0, 0.0], [-3.837, 6.647, 0.0], [0.0, 0.0, 57.6]], "symbols": "F Ca F F Ca F F Ca F F Ca F F Ca F F Ca F F Ca F F Ca F F Ca F F Ca F F Ca F F Ca F F Ca F F Ca F F Ca F F Ca F F Ca F F Ca F F Ca F F Ca F F Ca F F Ca F F Ca F F Ca F Mg Si Mg Mg Si Mg Mg Si Mg Mg Si Mg Mg Si Mg Mg Si Mg Mg Si Mg Mg Si Mg Mg Si Mg Mg Si Mg Mg Si Mg Mg Si Mg Mg Si Mg Mg Si Mg Mg Si Mg Mg Si Mg Mg Si Mg Mg Si Mg Mg Si Mg Mg Si Mg Mg Si Mg", "substrate_atoms": 72, "positions_from_the_learned_potential_A": [[0.0, 0.0, 7.24], [1.92, 1.11, 8.05], [0.0, 2.22, 8.84], [1.92, 1.11, 10.38], [-0.0, 2.21, 11.16], [3.84, 6.64, 11.95], [0.0, 2.22, 13.52], [0.0, 0.0, 14.31], [1.92, 1.11, 15.09], [0.0, 0.0, 16.66], [1.92, 1.11, 17.44], [0.0, 2.22, 18.22], [1.92, 1.11, 19.88], [-0.02, 2.22, 20.52], [3.82, 6.6, 21.44], [-0.11, 2.18, 22.97], [0.05, 0.05, 23.69], [1.92, 1.1, 24.43], [-1.91, 3.33, 7.24], [0.0, 4.43, 8.05], [-1.91, 5.54, 8.84], [0.0, 4.43, 10.38], [-1.92, 5.54, 11.16], [5.76, 3.32, 11.95], [-1.92, 5.54, 13.52], [-1.92, 3.32, 14.31], [0.0, 4.43, 15.09], [-1.92, 3.32, 16.66], [-0.0, 4.43, 17.44], [-1.92, 5.54, 18.22], [-0.0, 4.44, 19.84], [-1.92, 5.53, 20.53], [5.75, 3.32, 21.41], [-1.84, 5.47, 22.95], [5.75, 3.33, 23.76], [0.12, 3.93, 24.88], [3.84, 0.0, 7.24], [5.76, 1.11, 8.05], [3.84, 2.22, 8.84], [5.76, 1.11, 10.38], [3.83, 2.21, 11.16], [0.0, 6.64, 11.95], [3.84, 2.22, 13.52], [3.84, -0.0, 14.31], [5.76, 1.11, 15.09], [3.84, -0.0, 16.66], [5.76, 1.11, 17.44], [3.84, 2.22, 18.22], [5.76, 1.1, 19.84], [3.85, 2.23, 20.53], [3.89, 0.02, 21.45], [3.85, 2.33, 22.97], [3.77, 0.01, 23.7], [5.24, 1.26, 24.88], [1.92, 3.33, 7.24], [3.84, 4.43, 8.05], [1.92, 5.54, 8.84], [3.84, 4.43, 10.38], [1.92, 5.54, 11.16], [1.92, 3.32, 11.95], [1.92, 5.54, 13.52], [1.92, 3.32, 14.31], [3.84, 4.43, 15.09], [1.92, 3.32, 16.66], [3.84, 4.43, 17.44], [1.92, 5.54, 18.22], [3.83, 4.43, 19.85], [1.92, 5.54, 20.52], [1.88, 3.35, 21.43], [1.92, 5.53, 23.22], [1.92, 3.24, 23.68], [4.25, 4.83, 24.9], [1.92, 1.14, 50.36], [3.2, 3.35, 49.65], [0.64, 3.35, 48.66], [3.2, 3.35, 46.88], [0.65, 3.35, 45.94], [1.92, 1.14, 45.04], [0.64, 3.35, 43.21], [1.93, 1.14, 42.29], [3.2, 3.35, 41.37], [1.92, 1.14, 39.54], [3.2, 3.35, 38.62], [0.65, 3.35, 37.7], [3.2, 3.35, 35.87], [0.65, 3.35, 34.95], [1.92, 1.14, 34.03], [0.64, 3.35, 32.2], [1.92, 1.14, 31.34], [3.19, 3.34, 30.33], [1.93, 1.14, 28.55], [3.16, 3.31, 27.62], [0.54, 3.43, 26.78], [-1.92, 3.35, 50.36], [-0.64, 5.57, 49.65], [-3.19, 5.57, 48.66], [-0.63, 5.57, 46.88], [-3.19, 5.57, 45.94], [-1.91, 3.35, 45.04], [-3.19, 5.57, 43.21], [-1.91, 3.35, 42.29], [-0.63, 5.57, 41.37], [-1.91, 3.35, 39.54], [-0.63, 5.57, 38.62], [-3.19, 5.57, 37.7], [-0.63, 5.57, 35.87], [-3.19, 5.57, 34.95], [-1.91, 3.35, 34.03], [-3.19, 5.57, 32.2], [-1.91, 3.35, 31.3], [-0.63, 5.59, 30.34], [-1.91, 3.35, 28.57], [-0.64, 5.63, 27.63], [4.48, 5.44, 26.79], [1.92, 5.57, 50.36], [-0.64, 1.14, 49.65], [4.48, 1.14, 48.66], [-0.63, 1.14, 46.88], [4.48, 1.14, 45.94], [1.92, 5.57, 45.04], [4.48, 1.14, 43.21], [1.93, 5.57, 42.29], [-0.63, 1.14, 41.37], [1.92, 5.57, 39.54], [-0.63, 1.14, 38.62], [4.48, 1.14, 37.7], [-0.63, 1.14, 35.87], [4.48, 1.14, 34.95], [1.92, 5.57, 34.03], [4.48, 1.14, 32.2], [1.93, 5.57, 31.31], [-0.61, 1.13, 30.34], [1.93, 5.57, 28.53], [-0.57, 1.12, 27.62], [4.6, 1.19, 26.78]], "relaxed_positions_A": [[0.0, 0.0, 7.24], [1.92, 1.11, 8.05], [0.0, 2.22, 8.84], [1.92, 1.11, 10.38], [-0.0, 2.21, 11.16], [3.84, 6.64, 11.95], [0.0, 2.22, 13.52], [0.0, 0.0, 14.31], [1.92, 1.11, 15.09], [0.0, 0.0, 16.66], [1.92, 1.11, 17.44], [0.0, 2.22, 18.22], [1.92, 1.1, 19.8], [-0.01, 2.22, 20.56], [3.84, 6.64, 21.4], [-0.14, 2.24, 22.88], [-0.09, 0.15, 23.71], [1.92, 1.08, 24.13], [-1.91, 3.33, 7.24], [0.0, 4.43, 8.05], [-1.91, 5.54, 8.84], [0.0, 4.43, 10.38], [-1.92, 5.54, 11.16], [5.76, 3.32, 11.95], [-1.92, 5.54, 13.52], [-1.92, 3.32, 14.31], [0.0, 4.43, 15.09], [-1.92, 3.32, 16.66], [0.0, 4.43, 17.44], [-1.92, 5.54, 18.22], [0.02, 4.45, 19.79], [-1.92, 5.53, 20.56], [5.76, 3.31, 21.27], [-1.84, 5.39, 22.85], [5.74, 3.33, 23.75], [0.16, 4.09, 24.65], [3.84, 0.0, 7.24], [5.76, 1.11, 8.05], [3.84, 2.22, 8.84], [5.76, 1.11, 10.38], [3.83, 2.21, 11.16], [0.0, 6.64, 11.95], [3.84, 2.22, 13.52], [3.84, 0.0, 14.31], [5.76, 1.11, 15.09], [3.84, 0.0, 16.66], [5.76, 1.11, 17.44], [3.84, 2.22, 18.22], [5.76, 1.08, 19.78], [3.85, 2.22, 20.57], [3.86, 0.02, 21.41], [3.9, 2.38, 22.88], [3.74, -0.17, 23.73], [5.34, 1.15, 24.63], [1.92, 3.33, 7.24], [3.84, 4.43, 8.05], [1.92, 5.54, 8.84], [3.84, 4.43, 10.38], [1.92, 5.54, 11.16], [1.92, 3.32, 11.95], [1.92, 5.54, 13.52], [1.92, 3.32, 14.31], [3.84, 4.43, 15.09], [1.92, 3.32, 16.66], [3.84, 4.43, 17.44], [1.92, 5.54, 18.22], [3.82, 4.44, 19.79], [1.92, 5.54, 20.58], [1.89, 3.32, 21.38], [1.93, 5.52, 23.01], [2.03, 3.28, 23.68], [4.14, 4.82, 24.68], [1.93, 1.14, 50.15], [3.21, 3.36, 49.44], [0.65, 3.36, 48.45], [3.21, 3.36, 46.67], [0.65, 3.36, 45.73], [1.93, 1.14, 44.83], [0.65, 3.36, 43.0], [1.93, 1.14, 42.08], [3.21, 3.36, 41.16], [1.93, 1.14, 39.33], [3.21, 3.36, 38.41], [0.65, 3.36, 37.49], [3.21, 3.36, 35.66], [0.65, 3.36, 34.74], [1.93, 1.14, 33.82], [0.65, 3.36, 31.99], [1.93, 1.14, 31.1], [3.19, 3.34, 30.13], [1.93, 1.15, 28.34], [3.15, 3.3, 27.35], [0.55, 3.46, 26.6], [-1.91, 3.36, 50.15], [-0.63, 5.57, 49.44], [-3.19, 5.57, 48.45], [-0.63, 5.58, 46.67], [-3.19, 5.58, 45.73], [-1.91, 3.36, 44.83], [-3.19, 5.58, 43.0], [-1.91, 3.36, 42.08], [-0.63, 5.58, 41.16], [-1.91, 3.36, 39.33], [-0.63, 5.58, 38.41], [-3.19, 5.58, 37.49], [-0.63, 5.58, 35.66], [-3.18, 5.58, 34.74], [-1.91, 3.36, 33.82], [-3.19, 5.58, 31.99], [-1.91, 3.36, 31.05], [-0.63, 5.6, 30.14], [-1.91, 3.36, 28.34], [-0.65, 5.66, 27.37], [4.47, 5.44, 26.6], [1.93, 5.58, 50.15], [-0.63, 1.14, 49.44], [4.49, 1.14, 48.45], [-0.63, 1.14, 46.67], [4.49, 1.15, 45.73], [1.93, 5.58, 44.83], [4.49, 1.14, 43.0], [1.93, 5.58, 42.08], [-0.63, 1.14, 41.16], [1.93, 5.58, 39.33], [-0.63, 1.14, 38.41], [4.49, 1.14, 37.49], [-0.63, 1.14, 35.66], [4.49, 1.14, 34.74], [1.93, 5.58, 33.82], [4.49, 1.14, 31.99], [1.93, 5.58, 31.06], [-0.61, 1.14, 30.13], [1.93, 5.58, 28.32], [-0.55, 1.13, 27.35], [4.62, 1.18, 26.59]], "largest_force_eV_per_A": 0.068}, "run_times": ["structure search with the learned potential PET-MAD and D3 (135 atoms): 236 s on 16 vCPUs (AMD EPYC).", "r²SCAN+rVV10 potentials and edges of a bulk crystal in our DFT code, 2 runs (3 atoms): 5 to 9 s each on 16 vCPUs (AMD EPYC, Intel Xeon).", "HSE06 band edges of a bulk crystal in our DFT code, 2 runs (3 atoms): 5 to 7 s each on 16 vCPUs (AMD EPYC, Intel Xeon).", "r²SCAN+rVV10 relaxation of a slab in our DFT code, 3 runs (63 to 135 atoms): 60 to 1,331 s each on 16 vCPUs (AMD EPYC).", "r²SCAN+rVV10 single point of a slab in our DFT code, 3 runs (63 to 135 atoms): 51 to 163 s each on 16 vCPUs (AMD EPYC, Intel Xeon)."]}